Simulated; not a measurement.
{"material": "Fm-3m Cu(100) on Fm-3m MgSe(100)", "family": "metals on semiconductors and insulators", "design": {"substrate": "MgSe", "film": "Cu", "fit": 1}, "method": "One abrupt interface between two stoichiometric slabs in vacuum, at 0 K, with the film strained to the substrate. Indices are on the axes of each space group's standard setting. Each crystal was relaxed beforehand in r²SCAN+rVV10 in VASP. The learned potential PET-MAD ranked its faces and endings, and with D3 chose the arrangement, and but for magnetic metals and some other magnets set the film's thinning and inner displacements and each slab's far face, which DFT holds as they are. r²SCAN+rVV10 in our DFT code (PAW, 480 eV, dipole correction) relaxed up to 6 Å on each side of the interface, and the same atoms of each slab alone, for up to three pairs of endings. The values are those of the pair with the highest work of separation less the cost of its two cuts, which is the potential's less what the bare slabs gain in DFT. Band edges are those of the unstrained bulk crystals in HSE06, plus any spin–orbit shift from r²SCAN in VASP, lined up by the atoms' potentials in each slab's middle, and followed to the interface along any field there.", "check_against_measurements": {"summary": "The barriers were compared with published measurements on 249 pairs, whatever face was measured and with a pair's two barriers related by its measured gap, and were 0.45 eV off for electrons and 0.53 for holes (root mean square), with the largest misses on wide gaps. Their differences between two substrates under one metal beat predicting none, though for electrons only narrowly without the gaps of over 5 eV, but those between two metals on one substrate didn't: they were 0.44 eV off against 0.38, though 70% of those measured at 0.2 eV or more had the right sign. The works were compared with those of 62 pairs, mostly from liquid drops on ceramics or glass and then raised by 28% (the median by which the solid metals' calculated surface energies exceed their liquids' measured surface tensions), and were 0.76 J/m² too high on average, most of all on nitrides, SiC and diamond, and their differences were worse than predicting none (1.04 against 0.54 J/m²). The dipole is unchecked. Where two metals' barriers were calculated to differ by 0.65 eV or more, the measured difference was typically a third of that, so a ranking of metals is the calculation's, and may not hold in real contacts. The 25 electron barriers that were calculated at 0.6 eV or less, with 1.5 eV or more for holes, were 0.5 eV too low on average. About a fifth of the library was added after this comparison: most of its magnets, ordered alloys and semimetals, every crystal of over 24 atoms, and those with Pr, Nd or a noble gas. Eleven electron barriers with those metals, seven of them Cr's, were then 0.77 eV off, or 0.43 without Cr on BN, which was 2.2 eV too low. Three more were stopped unfinished.", "properties": {"electron barrier": {"bar": "missed, with an error in a change of substrate of 0.63 eV, against a bar of 0.40 and 1.31 for predicting no change", "least_change_taken_as_resolved": "0.65 eV"}, "hole barrier": {"bar": "missed, with an error in a change of substrate of 0.80 eV, against a bar of 0.40 and 1.71 for predicting no change", "least_change_taken_as_resolved": "0.8 eV"}}, "failed": {"a barrier's change between two metals on one substrate": "an error of 0.44 eV, against a bar of 0.40 and 0.38 for predicting no change", "work of separation": "an error in a change of 1.04 J/m², against a bar of 0.45 and 0.54 for predicting no change"}}, "warnings": ["Nothing tests how far the two crystals would react in time, or whether this interface could be grown. Other faces, endings or oxygen contents can give very different values."], "caution": "Some of these results are doubtful; see the notes after them.", "substrate": {"formula": "MgSe", "space_group": "Fm-3m", "lattice_lengths_A": [5.451, 5.451, 5.451], "face": "(100)", "cells_in_the_ending": 1, "outer_planes_before_relaxing": "MgSe, MgSe at 2.7 Å", "on_the_relaxed_bare_face": "each element's outermost atom lies at a depth of 0.0 Å for Se and 0.2 Å for Mg", "hse06_gap_eV": 2.54, "r2scan_rvv10_gap_without_spin_orbit_coupling_eV": 2.47, "spin_orbit_coupling_included": true, "bare_ionisation_energy_eV": 5.51, "bare_electron_affinity_eV": 2.98}, "film": {"formula": "Cu", "space_group": "Fm-3m", "lattice_lengths_A": [3.569, 3.569, 3.569], "face": "(100)", "cells_in_the_ending": 1, "outer_planes_before_relaxing": "Cu, Cu at 1.8 Å", "note": "The lattice lengths are the unstrained crystal's, and the bare levels the strained film's.", "bare_work_function_eV": 4.56}, "fit": "9 cells of Cu(100) on 4 of MgSe(100), with [01-1] along [011], in 59.4 Å² and 119 atoms; the film is strained by +1.8% and +1.8% in the plane and −2.7% along its normal", "values": {"electron_barrier_eV": 0.49, "hole_barrier_eV": 2.05, "work_of_separation_J_per_m2": 1.03, "shortest_distance_across_A": 2.48, "interface_dipole_eV": 1.1}, "standard_errors": {}, "definitions": {"electron_barrier_eV": "The substrate's conduction edge less the Fermi level.", "hole_barrier_eV": "The Fermi level less the substrate's valence edge.", "work_of_separation_J_per_m2": "The energy to part the interface into two relaxed slabs, with the film still strained.", "shortest_distance_across_A": "The shortest distance between an atom of the substrate and one of the film.", "interface_dipole_eV": "How far joining raises the film's levels against the substrate's, from where a common vacuum level puts them."}, "search": ["the learned potential PET-MAD, with D3's dispersion, relaxed 32 placings, and has a work of separation of 1.38 J/m² for this one", "MgSe ends, before relaxing and in one cell of its face, in MgSe, MgSe at 2.7 Å"], "other_endings": [], "bonding": "shortest distance across 2.48 Å (Cu–Se, the film's atom first); contacts within 1.17 times their covalent radii and 0.7 Å of both atoms' shortest: Cu–Se 15.1 per nm² at 2.48–2.93 Å, Cu–Mg 20.2 per nm² at 2.68–3.08 Å", "structure": {"cell_A": [[7.709, 0.0, 0.0], [0.0, 7.709, 0.0], [0.0, 0.0, 43.2]], "symbols": "Mg Se Mg Se Mg Se Mg Se Mg Se Mg Se Mg Se Mg Se Mg Se Mg Se Mg Se Mg Se Mg Se Mg Se Mg Se Mg Se Mg Se Mg Se Mg Se Mg Se Mg Se Mg Se Mg Se Mg Se Mg Se Mg Se Mg Se Mg Se Cu Cu Cu Cu Cu Cu Cu Cu Cu Cu Cu Cu Cu Cu Cu Cu Cu Cu Cu Cu Cu Cu Cu Cu Cu Cu Cu Cu Cu Cu Cu Cu Cu Cu Cu Cu Cu Cu Cu Cu Cu Cu Cu Cu Cu Cu Cu Cu Cu Cu Cu Cu Cu Cu Cu Cu Cu Cu Cu Cu Cu Cu Cu", "substrate_atoms": 56, "positions_from_the_learned_potential_A": [[0.01, 3.85, 7.28], [1.93, 1.92, 7.07], [1.93, 1.93, 9.81], [7.71, 3.85, 9.92], [0.0, 3.85, 12.6], [1.93, 1.93, 12.6], [1.93, 1.93, 15.33], [0.0, 3.85, 15.33], [0.0, 3.85, 18.05], [1.93, 1.93, 18.05], [1.93, 1.93, 20.74], [7.68, 3.82, 20.84], [0.05, 7.66, 23.51], [1.94, 1.93, 23.56], [0.01, 7.71, 7.28], [1.93, 5.77, 7.07], [1.93, 5.78, 9.81], [7.71, 7.71, 9.92], [0.0, 7.71, 12.6], [1.93, 5.78, 12.6], [1.93, 5.78, 15.33], [0.0, 7.71, 15.33], [0.0, 7.71, 18.05], [1.93, 5.78, 18.05], [1.93, 5.79, 20.68], [7.68, 0.03, 20.84], [0.05, 3.9, 23.51], [1.92, 5.78, 23.32], [3.86, 3.85, 7.28], [5.79, 1.92, 7.07], [5.78, 1.93, 9.81], [3.85, 3.85, 9.92], [3.85, 3.85, 12.6], [5.78, 1.93, 12.6], [5.78, 1.93, 15.33], [3.85, 3.85, 15.33], [3.85, 3.85, 18.05], [5.78, 1.93, 18.05], [5.78, 1.93, 20.65], [3.89, 3.83, 20.84], [3.8, 7.65, 23.52], [5.79, 1.93, 24.02], [3.86, 7.71, 7.28], [5.79, 5.77, 7.07], [5.78, 5.78, 9.81], [3.85, 7.71, 9.92], [3.85, 7.71, 12.6], [5.78, 5.78, 12.6], [5.78, 5.78, 15.33], [3.85, 7.71, 15.33], [3.85, 7.71, 18.05], [5.78, 5.78, 18.05], [5.78, 5.78, 20.74], [3.89, 0.03, 20.84], [3.8, 3.91, 23.52], [5.79, 5.78, 23.57], [1.95, 0.64, 36.13], [3.23, 7.06, 34.46], [1.95, 0.64, 32.72], [3.24, 7.06, 31.02], [1.95, 0.61, 29.31], [3.22, 7.05, 27.53], [1.94, 0.65, 25.81], [4.52, 0.64, 36.13], [5.8, 7.06, 34.46], [4.52, 0.64, 32.72], [5.8, 7.06, 31.02], [4.5, 0.62, 29.32], [5.81, 7.03, 27.63], [4.53, 0.65, 25.98], [7.09, 0.64, 36.13], [0.66, 7.06, 34.46], [7.09, 0.64, 32.72], [0.67, 7.06, 31.02], [7.11, 0.62, 29.32], [0.68, 7.05, 27.52], [7.08, 0.65, 25.98], [1.95, 5.78, 36.13], [3.23, 4.49, 34.46], [1.95, 5.78, 32.72], [3.24, 4.49, 31.02], [1.95, 5.78, 29.28], [3.23, 4.51, 27.52], [1.96, 5.78, 25.76], [4.52, 5.78, 36.13], [5.8, 4.49, 34.46], [4.52, 5.78, 32.72], [5.8, 4.49, 31.02], [4.49, 5.78, 29.31], [5.81, 4.52, 27.63], [4.53, 5.78, 25.81], [7.09, 5.78, 36.13], [0.66, 4.49, 34.46], [7.09, 5.78, 32.72], [0.67, 4.49, 31.02], [7.12, 5.78, 29.31], [0.68, 4.51, 27.52], [7.08, 5.78, 25.81], [1.95, 3.21, 36.13], [3.23, 1.92, 34.46], [1.95, 3.21, 32.72], [3.24, 1.92, 31.02], [1.95, 3.23, 29.31], [3.2, 1.92, 27.63], [1.95, 3.2, 25.81], [4.52, 3.21, 36.13], [5.8, 1.92, 34.46], [4.52, 3.21, 32.72], [5.8, 1.92, 31.02], [4.5, 3.23, 29.32], [5.8, 1.92, 27.72], [4.54, 3.19, 25.98], [7.09, 3.21, 36.13], [0.66, 1.92, 34.46], [7.09, 3.21, 32.72], [0.67, 1.92, 31.02], [7.11, 3.23, 29.32], [0.7, 1.92, 27.63], [7.08, 3.19, 25.99]], "relaxed_positions_A": [[0.01, 3.85, 7.28], [1.93, 1.92, 7.07], [1.93, 1.93, 9.81], [7.71, 3.85, 9.92], [0.0, 3.85, 12.6], [1.93, 1.93, 12.6], [1.93, 1.93, 15.33], [0.0, 3.85, 15.33], [0.0, 3.85, 18.05], [1.93, 1.93, 18.05], [1.93, 1.93, 20.79], [7.69, 3.84, 20.79], [0.04, 7.67, 23.54], [1.93, 1.93, 23.53], [0.01, 7.71, 7.28], [1.93, 5.77, 7.07], [1.93, 5.78, 9.81], [7.71, 7.71, 9.92], [0.0, 7.71, 12.6], [1.93, 5.78, 12.6], [1.93, 5.78, 15.33], [0.0, 7.71, 15.33], [0.0, 7.71, 18.05], [1.93, 5.78, 18.05], [1.93, 5.78, 20.71], [7.69, 0.02, 20.79], [0.04, 3.89, 23.54], [1.93, 5.78, 23.32], [3.86, 3.85, 7.28], [5.79, 1.92, 7.07], [5.78, 1.93, 9.81], [3.85, 3.85, 9.92], [3.85, 3.85, 12.6], [5.78, 1.93, 12.6], [5.78, 1.93, 15.33], [3.85, 3.85, 15.33], [3.85, 3.85, 18.05], [5.78, 1.93, 18.05], [5.78, 1.93, 20.83], [3.87, 3.84, 20.79], [3.82, 7.67, 23.54], [5.78, 1.93, 23.75], [3.86, 7.71, 7.28], [5.79, 5.77, 7.07], [5.78, 5.78, 9.81], [3.85, 7.71, 9.92], [3.85, 7.71, 12.6], [5.78, 5.78, 12.6], [5.78, 5.78, 15.33], [3.85, 7.71, 15.33], [3.85, 7.71, 18.05], [5.78, 5.78, 18.05], [5.79, 5.78, 20.79], [3.87, 0.02, 20.79], [3.82, 3.9, 23.54], [5.79, 5.78, 23.53], [1.95, 0.64, 36.22], [3.23, 7.06, 34.55], [1.95, 0.64, 32.81], [3.23, 7.06, 31.11], [1.95, 0.62, 29.38], [3.22, 7.05, 27.59], [1.95, 0.63, 25.86], [4.52, 0.64, 36.22], [5.8, 7.06, 34.55], [4.52, 0.64, 32.81], [5.8, 7.06, 31.11], [4.5, 0.62, 29.38], [5.8, 7.03, 27.67], [4.53, 0.65, 26.03], [7.09, 0.64, 36.22], [0.66, 7.06, 34.55], [7.09, 0.64, 32.81], [0.66, 7.06, 31.11], [7.1, 0.62, 29.38], [0.68, 7.05, 27.59], [7.08, 0.64, 26.04], [1.95, 5.78, 36.22], [3.23, 4.49, 34.55], [1.95, 5.78, 32.81], [3.23, 4.49, 31.11], [1.95, 5.78, 29.36], [3.22, 4.51, 27.59], [1.95, 5.78, 25.8], [4.52, 5.78, 36.22], [5.8, 4.49, 34.55], [4.52, 5.78, 32.81], [5.8, 4.49, 31.11], [4.5, 5.78, 29.38], [5.8, 4.53, 27.67], [4.51, 5.78, 25.85], [7.09, 5.78, 36.22], [0.66, 4.49, 34.55], [7.09, 5.78, 32.81], [0.66, 4.49, 31.11], [7.11, 5.78, 29.38], [0.68, 4.51, 27.59], [7.09, 5.78, 25.86], [1.95, 3.21, 36.22], [3.23, 1.92, 34.55], [1.95, 3.21, 32.81], [3.23, 1.92, 31.11], [1.95, 3.23, 29.38], [3.2, 1.92, 27.67], [1.95, 3.22, 25.86], [4.52, 3.21, 36.22], [5.8, 1.92, 34.55], [4.52, 3.21, 32.81], [5.8, 1.92, 31.11], [4.5, 3.23, 29.38], [5.8, 1.92, 27.74], [4.53, 3.2, 26.03], [7.09, 3.21, 36.22], [0.66, 1.92, 34.55], [7.09, 3.21, 32.81], [0.66, 1.92, 31.11], [7.1, 3.23, 29.38], [0.7, 1.92, 27.67], [7.08, 3.2, 26.04]], "largest_force_eV_per_A": 0.064}, "notes_on_the_results": {"known_limit": "Against measurements of liquid metals on crystals with a gap, this method's works of separation did worse than predicting no change. They are those of ideal, clean faces, and can be many times the measured ones, above all on diamond, SiC and nitrides. Our DFT code often warns that a k-mesh, which is shifted off Γ, lacks the crystal's symmetry. For 107 bulk crystals with that warning, the HSE06 gaps were within 0.1 eV of VASP's. Its effect on the slabs is untested. "}, "run_times": ["structure search with the learned potential PET-MAD and D3 (119 atoms): 141 s on 16 vCPUs (AMD EPYC).", "r²SCAN+rVV10 potentials and edges of a bulk crystal in our DFT code (2 atoms): 5 s on 16 vCPUs (AMD EPYC).", "HSE06 band edges of a bulk crystal in our DFT code (2 atoms): 6 s on 16 vCPUs (AMD EPYC).", "r²SCAN+rVV10 relaxation of a slab in our DFT code, 3 runs (56 to 119 atoms): 43 to 291 s each on 16 vCPUs (Intel Xeon).", "r²SCAN+rVV10 single point of a slab in our DFT code, 3 runs (56 to 119 atoms): 67 to 308 s each on 16 vCPUs (Intel Xeon)."]}